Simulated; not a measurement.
{"material": "Pnma SrGd₂O₄(100) on Pnma Ca₃AsN(110)", "family": "junctions of semiconductors and insulators", "design": {"substrate": "Ca3AsN", "film": "SrGd2O4", "fit": 1}, "method": "One abrupt interface between two stoichiometric slabs in vacuum, at 0 K, with the film strained to the substrate. Indices are on the axes of each space group's standard setting. Each crystal was relaxed beforehand in r²SCAN+rVV10 in VASP. The learned potential PET-MAD ranked its faces and endings, and with D3 chose the arrangement, and but for magnetic metals and some other magnets set the film's thinning and inner displacements and each slab's far face, which DFT holds as they are. r²SCAN+rVV10 in our DFT code (PAW, 480 eV, dipole correction) relaxed up to 6 Å on each side of the interface, and the same atoms of each slab alone, for up to three pairs of endings. The values are those of the pair with the highest work of separation less the cost of its two cuts, which is the potential's less what the bare slabs gain in DFT. Band edges are those of the unstrained bulk crystals in HSE06, plus any spin–orbit shift from r²SCAN in VASP, lined up by the atoms' potentials in each slab's middle, and followed to the interface along any field there.", "check_against_measurements": {"summary": "The valence offsets were compared with published measurements on 103 pairs, whatever face was measured, and the conduction offsets on 40, many of them derived from measured gaps. They were 0.91 and 0.93 eV off (root mean square). Half of the valence offsets were within 0.38 eV, but 19 missed by over 1 eV, and the worst by 3.9 eV. Sorted afterwards, those with a face that is said to be made neutral by a partly filled plane, or with a warning of a field, did no better than predicting no change, and those with a gap of over 6 eV were about 1.2 eV off. The work and the dipole are unchecked. About a fifth of the library was added after this comparison: most of its magnets, ordered alloys and semimetals, every crystal of over 24 atoms, and those with Pr, Nd or a noble gas.", "properties": {"valence offset": {"bar": "missed, with a mean error in a change of 0.92 eV, against a bar of 0.35 and 1.76 for predicting no change", "least_change_taken_as_resolved": "0.95 eV"}, "conduction offset": {"bar": "missed, with a mean error in a change of 0.70 eV, against a bar of 0.35 and 1.42 for predicting no change", "least_change_taken_as_resolved": "0.95 eV"}}}, "known_limit": "Where our DFT code holds a lanthanide's 4f shell in the core, it uses pslibrary's PAW files with an added f projector. That projector was set by agreement with VASP, so a repeat in VASP isn't wholly independent.", "warnings": ["The 4f electrons of Gd are held in the core, as for a trivalent atom, by pslibrary's PAW files with an added f projector that was set by agreement with VASP.", "Only those faces of SrGd₂O₄ that have small cells were tried, so it may have one of lower energy.", "Nothing tests how far the two crystals would react in time, or whether this interface could be grown. Other faces, endings or oxygen contents can give very different values."], "caution": "Some of these results are doubtful; see the notes after them.", "substrate": {"formula": "Ca3AsN", "space_group": "Pnma", "lattice_lengths_A": [6.69, 9.496, 6.699], "face": "(110)", "cells_in_the_ending": 1, "outer_planes_before_relaxing": "Ca₂As, Ca at 0.3 Å, N₂ at 1.4 Å, Ca₄As at 2.7 Å (the cut goes through a plane of Ca₅As₂, and leaves it partly filled, with Ca₂As)", "on_the_relaxed_bare_face": "each element's outermost atom lies at a depth of 0.0 Å for Ca, 0.1 Å for As and 1.2 Å for N", "hse06_gap_eV": 1.63, "r2scan_rvv10_gap_without_spin_orbit_coupling_eV": 1.2, "spin_orbit_coupling_included": true, "bare_ionisation_energy_eV": 2.79, "bare_electron_affinity_eV": 1.16}, "film": {"formula": "SrGd2O4", "space_group": "Pnma", "lattice_lengths_A": [10.054, 3.45, 11.98], "face": "(100)", "cells_in_the_ending": 1, "outer_planes_before_relaxing": "Sr, O at 0.4 Å, O at 1.2 Å, Gd₂O at 1.7 Å (the cut goes through a plane of Sr₂, and leaves it partly filled, with Sr)", "on_the_relaxed_bare_face": "each element's outermost atom lies at a depth of 0.0 Å for Sr, 0.2 Å for O and 1.5 Å for Gd", "note": "The lattice lengths are the unstrained crystal's, and the bare levels the strained film's.", "hse06_gap_eV": 5.09, "r2scan_rvv10_gap_without_spin_orbit_coupling_eV": 4.07, "spin_orbit_coupling_included": true, "bare_ionisation_energy_eV": 4.76, "bare_electron_affinity_eV": -0.33}, "fit": "2 cells of SrGd₂O₄(100) on 1 of Ca₃AsN(110), with [010] along [001], in 77.8 Å² and 202 atoms; the film is strained by −2.9% and −3.0% in the plane and +2.7% along its normal", "values": {"valence_offset_eV": -2.93, "conduction_offset_eV": 0.53, "work_of_separation_J_per_m2": 1.49, "shortest_distance_across_A": 2.17, "interface_dipole_eV": -0.96, "alignment": "straddling (type I), with the lower conduction edge in Ca₃AsN and the higher valence edge in Ca₃AsN"}, "standard_errors": {}, "definitions": {"valence_offset_eV": "The film's valence edge less the substrate's.", "conduction_offset_eV": "The film's conduction edge less the substrate's.", "work_of_separation_J_per_m2": "The energy to part the interface into two relaxed slabs, with the film still strained.", "shortest_distance_across_A": "The shortest distance between an atom of the substrate and one of the film.", "interface_dipole_eV": "How far joining raises the film's levels against the substrate's, from where a common vacuum level puts them."}, "search": ["the learned potential PET-MAD, with D3's dispersion, relaxed 32 placings of 2 pairs of endings, and has a work of separation of 1.55 J/m² for this one", "Ca₃AsN ends, before relaxing and in one cell of its face, in Ca₂As, Ca at 0.3 Å, N₂ at 1.4 Å, Ca₄As at 2.7 Å (the cut goes through a plane of Ca₅As₂, and leaves it partly filled, with Ca₂As)", "SrGd₂O₄ ends, before relaxing and in one cell of its face, in Sr, O at 0.4 Å, O at 1.2 Å, Gd₂O at 1.7 Å (the cut goes through a plane of Sr₂, and leaves it partly filled, with Sr)", "the potential has no spin, and was given Y in place of Gd"], "other_endings": ["in the same DFT with Ca₃AsN ending in Ca₃As, N₂ at 1.4 Å, Ca₄As at 2.7 Å, Ca₂As at 2.9 Å (the cut goes through a plane of Ca₆As₂, and leaves it partly filled, with Ca₃As), which ranks 0.07 J/m² behind: valence offset −2.51 eV, conduction offset +0.94 eV, dipole −0.36 eV and work of separation 1.34 J/m², with a bare ionisation energy of 2.60 eV for Ca₃AsN and O–Ca nearest across (its joined cell's furthest atom, of Ca, moved 3.52 Å; less sure, for a rearranged joined cell and the start of a reaction or of mixing)"], "bonding": "shortest distance across 2.17 Å (O–Ca, the film's atom first); contacts within 1.17 times their covalent radii and 0.7 Å of both atoms' shortest: O–Ca 6.4 per nm² at 2.17–2.53 Å, Sr–N 2.6 per nm² at 2.58–2.74 Å, Gd–As 2.6 per nm² at 3.16–3.36 Å", "structure": {"cell_A": [[6.699, 0.0, 0.0], [0.0, 11.616, 0.0], [0.0, 0.0, 60.48]], "symbols": "Ca Ca As Ca N N Ca As Ca Ca Ca Ca As Ca N N Ca As Ca Ca Ca Ca As Ca N N Ca As Ca Ca Ca Ca As Ca N N Ca As Ca Ca Ca Ca As Ca N N Ca As Ca Ca Ca Ca As Ca N N Ca As Ca Ca Ca Ca As Ca N N Ca As Ca Ca Ca Ca As Ca N N Ca As Ca Ca Ca Ca As Ca N N Ca As Ca Ca Sr O O Gd Gd O O O O Gd Gd O O Sr Sr O O Gd Gd O O O O Gd Gd O O Sr Sr O O Gd Gd O O O O Gd Gd O O Sr Sr O O Gd Gd O O O O Gd Gd O O Sr Sr O O Gd Gd O O O O Gd Gd O O Sr Sr O O Gd Gd O O O O Gd Gd O O Sr Sr O O Gd Gd O O O O Gd Gd O O Sr Sr O O Gd Gd O O O O Gd Gd O O Sr", "substrate_atoms": 90, "positions_from_the_learned_potential_A": [[4.43, 11.03, 8.07], [6.51, 2.1, 7.99], [3.32, 2.11, 7.91], [2.89, 4.9, 7.44], [6.35, 0.13, 9.01], [3.54, 5.91, 9.17], [5.57, 6.51, 9.84], [3.27, 9.95, 10.57], [5.04, 0.95, 10.72], [3.53, 3.94, 10.43], [0.22, 9.89, 10.35], [1.73, 1.14, 10.34], [0.07, 3.8, 10.57], [2.24, 7.08, 10.58], [3.35, 2.03, 11.87], [0.05, 7.79, 11.54], [4.85, 8.76, 12.79], [0.0, 11.6, 13.13], [5.18, 2.76, 13.17], [6.55, 5.82, 12.96], [3.08, 0.07, 13.18], [1.87, 3.23, 13.18], [3.34, 5.93, 13.18], [1.48, 8.76, 13.37], [0.0, 3.94, 14.48], [3.35, 9.75, 14.48], [5.22, 10.73, 15.59], [3.36, 1.95, 15.78], [4.82, 4.65, 15.78], [3.58, 7.79, 15.82], [0.23, 2.01, 15.87], [1.48, 5.15, 15.91], [0.01, 7.85, 15.92], [1.87, 10.68, 16.11], [3.35, 5.86, 17.21], [0.0, 0.06, 17.21], [4.82, 1.04, 18.32], [6.69, 3.87, 18.51], [5.22, 6.57, 18.52], [6.47, 9.71, 18.56], [3.12, 3.94, 18.6], [1.87, 7.08, 18.65], [3.34, 9.78, 18.65], [1.48, 1.0, 18.84], [0.0, 7.79, 19.95], [3.35, 1.98, 19.95], [5.22, 2.97, 21.05], [3.36, 5.8, 21.25], [4.82, 8.5, 21.25], [3.58, 0.03, 21.29], [0.23, 5.87, 21.34], [1.48, 9.01, 21.38], [0.01, 0.09, 21.39], [1.87, 2.92, 21.58], [3.35, 9.72, 22.68], [0.0, 3.91, 22.68], [4.82, 4.9, 23.79], [6.69, 7.73, 23.98], [5.22, 10.43, 23.98], [6.47, 1.95, 24.03], [3.12, 7.79, 24.07], [1.87, 10.93, 24.12], [3.34, 2.02, 24.12], [1.48, 4.85, 24.31], [0.0, 0.03, 25.42], [3.35, 5.84, 25.42], [5.22, 6.82, 26.52], [3.37, 9.64, 26.61], [4.84, 0.76, 26.7], [3.58, 3.87, 26.72], [0.2, 9.76, 26.84], [1.49, 1.26, 26.79], [0.02, 4.02, 26.81], [1.87, 6.82, 27.12], [3.34, 1.91, 28.07], [6.65, 7.83, 28.39], [4.44, 8.55, 29.15], [6.62, 0.21, 29.16], [5.07, 2.79, 29.45], [6.52, 5.68, 29.5], [3.25, 11.53, 29.49], [1.83, 3.08, 29.46], [3.51, 5.58, 29.37], [0.83, 9.32, 30.05], [0.1, 3.75, 30.88], [3.0, 9.36, 30.77], [3.55, 10.32, 32.87], [3.44, 1.56, 31.88], [0.19, 1.65, 31.77], [2.53, 7.26, 31.47], [3.67, 10.58, 53.04], [5.35, 0.69, 52.8], [5.34, 8.91, 52.12], [3.67, 1.67, 51.55], [3.67, 7.42, 51.38], [3.67, 3.81, 51.34], [5.34, 6.33, 50.67], [3.67, 11.18, 50.62], [5.35, 1.93, 49.94], [5.35, 10.04, 49.9], [5.34, 4.21, 50.0], [3.67, 8.48, 49.47], [3.67, 4.98, 48.49], [5.34, 6.94, 48.15], [3.67, 1.24, 48.17], [5.35, 10.72, 47.79], [5.35, 2.68, 46.92], [3.67, 10.02, 46.43], [3.67, 4.2, 46.4], [3.67, 7.8, 46.4], [5.35, 5.4, 45.69], [3.67, 0.41, 45.52], [5.34, 9.63, 44.81], [5.34, 1.61, 44.81], [5.35, 7.41, 44.77], [3.67, 3.13, 44.28], [3.67, 6.73, 43.39], [3.67, 10.4, 43.01], [5.34, 4.59, 43.03], [5.34, 0.92, 42.65], [5.34, 8.93, 41.76], [3.67, 1.6, 41.27], [3.67, 7.42, 41.23], [3.67, 3.81, 41.24], [5.34, 6.21, 40.52], [3.67, 11.2, 40.36], [5.35, 1.99, 39.64], [5.34, 10.01, 39.65], [5.34, 4.21, 39.61], [3.67, 8.48, 39.12], [3.67, 4.99, 38.3], [5.38, 7.05, 37.9], [3.65, 1.18, 37.91], [5.39, 10.7, 37.49], [5.32, 2.7, 36.67], [3.69, 9.95, 36.19], [3.68, 4.34, 36.16], [3.73, 7.69, 36.12], [5.42, 5.39, 35.33], [3.64, 0.42, 35.42], [5.22, 9.63, 34.48], [5.24, 1.66, 34.72], [5.44, 7.41, 34.42], [3.64, 3.26, 34.29], [3.71, 6.65, 33.19], [5.2, 4.56, 32.75], [0.32, 10.58, 53.04], [2.0, 0.69, 52.8], [1.99, 8.91, 52.12], [0.32, 1.67, 51.55], [0.32, 7.42, 51.38], [0.32, 3.81, 51.34], [1.99, 6.33, 50.67], [0.32, 11.18, 50.62], [2.0, 1.93, 49.94], [2.0, 10.04, 49.9], [2.0, 4.21, 50.0], [0.32, 8.48, 49.47], [0.32, 4.98, 48.49], [2.0, 6.94, 48.15], [0.32, 1.24, 48.17], [2.0, 10.72, 47.79], [2.0, 2.68, 46.92], [0.32, 10.02, 46.43], [0.32, 4.2, 46.4], [0.32, 7.8, 46.4], [2.0, 5.4, 45.69], [0.32, 0.41, 45.52], [2.0, 9.63, 44.81], [1.99, 1.61, 44.81], [2.0, 7.41, 44.77], [0.32, 3.13, 44.28], [0.32, 6.73, 43.39], [0.32, 10.4, 43.01], [1.99, 4.59, 43.03], [1.99, 0.92, 42.65], [2.0, 8.93, 41.76], [0.32, 1.6, 41.27], [0.32, 7.42, 41.23], [0.32, 3.81, 41.24], [1.99, 6.21, 40.52], [0.32, 11.2, 40.36], [2.0, 1.99, 39.64], [2.0, 10.01, 39.65], [1.99, 4.21, 39.61], [0.32, 8.48, 39.12], [0.31, 4.96, 38.25], [1.99, 7.05, 37.95], [0.31, 1.12, 37.91], [1.96, 10.69, 37.48], [1.98, 2.7, 36.67], [0.33, 10.07, 35.89], [0.3, 4.18, 36.19], [0.32, 7.82, 36.03], [1.92, 5.36, 35.41], [0.29, 0.54, 35.31], [2.12, 9.62, 34.55], [2.04, 1.64, 34.7], [2.04, 7.38, 34.62], [0.26, 2.96, 33.9], [0.58, 6.8, 32.94], [1.85, 4.47, 32.84]], "relaxed_positions_A": [[4.43, 11.03, 8.07], [6.51, 2.1, 7.99], [3.32, 2.11, 7.91], [2.89, 4.9, 7.44], [6.35, 0.13, 9.01], [3.54, 5.91, 9.17], [5.57, 6.51, 9.84], [3.27, 9.95, 10.57], [5.04, 0.95, 10.72], [3.53, 3.94, 10.43], [0.22, 9.89, 10.35], [1.73, 1.14, 10.34], [0.07, 3.8, 10.57], [2.24, 7.08, 10.58], [3.35, 2.03, 11.87], [0.05, 7.79, 11.54], [4.85, 8.76, 12.79], [0.0, 11.6, 13.13], [5.18, 2.76, 13.17], [6.55, 5.82, 12.96], [3.08, 0.07, 13.18], [1.87, 3.23, 13.18], [3.34, 5.93, 13.18], [1.48, 8.76, 13.37], [0.0, 3.94, 14.48], [3.35, 9.75, 14.48], [5.22, 10.73, 15.59], [3.36, 1.95, 15.78], [4.82, 4.65, 15.78], [3.58, 7.79, 15.82], [0.23, 2.01, 15.87], [1.48, 5.15, 15.91], [0.01, 7.85, 15.92], [1.87, 10.68, 16.11], [3.35, 5.86, 17.21], [0.0, 0.06, 17.21], [4.82, 1.04, 18.32], [6.69, 3.87, 18.51], [5.22, 6.57, 18.52], [6.47, 9.71, 18.56], [3.12, 3.94, 18.6], [1.87, 7.08, 18.65], [3.34, 9.78, 18.65], [1.48, 1.0, 18.84], [0.0, 7.79, 19.95], [3.35, 1.98, 19.95], [5.22, 2.97, 21.05], [3.36, 5.8, 21.25], [4.82, 8.5, 21.25], [3.58, 0.03, 21.29], [0.23, 5.87, 21.34], [1.48, 9.01, 21.38], [0.01, 0.09, 21.39], [1.87, 2.92, 21.58], [3.35, 9.72, 22.68], [0.0, 3.91, 22.68], [4.82, 4.9, 23.79], [6.69, 7.73, 23.98], [5.22, 10.43, 23.98], [6.47, 1.95, 24.03], [3.12, 7.79, 24.07], [1.87, 10.93, 24.12], [3.34, 2.02, 24.12], [1.48, 4.85, 24.31], [0.0, 0.03, 25.42], [3.35, 5.84, 25.42], [5.22, 6.82, 26.52], [3.37, 9.64, 26.62], [4.82, 0.76, 26.69], [3.57, 3.87, 26.71], [0.19, 9.76, 26.83], [1.47, 1.26, 26.81], [0.03, 4.01, 26.83], [1.88, 6.83, 27.11], [3.34, 1.91, 28.09], [6.66, 7.83, 28.4], [4.48, 8.58, 29.16], [6.59, 0.17, 29.19], [5.09, 2.8, 29.42], [6.53, 5.69, 29.5], [3.27, 11.56, 29.5], [1.87, 3.11, 29.47], [3.54, 5.6, 29.33], [0.88, 9.31, 30.01], [0.1, 3.74, 30.88], [3.03, 9.35, 30.8], [3.56, 10.33, 32.88], [3.43, 1.56, 31.89], [0.21, 1.66, 31.75], [2.55, 7.24, 31.45], [3.67, 10.57, 53.15], [5.34, 0.68, 52.9], [5.34, 8.9, 52.23], [3.66, 1.66, 51.66], [3.66, 7.41, 51.48], [3.66, 3.8, 51.44], [5.34, 6.33, 50.78], [3.66, 11.17, 50.72], [5.34, 1.92, 50.04], [5.34, 10.03, 50.0], [5.34, 4.2, 50.1], [3.66, 8.47, 49.58], [3.66, 4.97, 48.59], [5.34, 6.93, 48.26], [3.66, 1.23, 48.28], [5.34, 10.71, 47.9], [5.34, 2.67, 47.03], [3.66, 10.01, 46.54], [3.66, 4.19, 46.5], [3.66, 7.79, 46.5], [5.34, 5.39, 45.79], [3.66, 0.4, 45.63], [5.34, 9.62, 44.91], [5.34, 1.6, 44.92], [5.34, 7.4, 44.88], [3.66, 3.12, 44.39], [3.66, 6.72, 43.5], [3.66, 10.39, 43.11], [5.34, 4.58, 43.14], [5.34, 0.92, 42.76], [5.34, 8.93, 41.87], [3.66, 1.59, 41.37], [3.66, 7.41, 41.34], [3.66, 3.81, 41.34], [5.34, 6.21, 40.63], [3.66, 11.19, 40.47], [5.34, 1.98, 39.75], [5.34, 10.0, 39.75], [5.34, 4.2, 39.72], [3.66, 8.48, 39.22], [3.66, 5.03, 38.39], [5.37, 7.05, 37.95], [3.65, 1.18, 37.97], [5.39, 10.73, 37.58], [5.3, 2.68, 36.73], [3.69, 9.93, 36.27], [3.67, 4.37, 36.21], [3.72, 7.65, 36.18], [5.43, 5.4, 35.34], [3.63, 0.41, 35.51], [5.21, 9.63, 34.52], [5.23, 1.65, 34.73], [5.47, 7.4, 34.38], [3.63, 3.28, 34.31], [3.7, 6.62, 33.18], [5.19, 4.53, 32.74], [0.32, 10.57, 53.15], [1.99, 0.68, 52.9], [1.99, 8.9, 52.23], [0.31, 1.66, 51.66], [0.31, 7.41, 51.48], [0.31, 3.8, 51.44], [1.99, 6.33, 50.78], [0.31, 11.17, 50.72], [1.99, 1.92, 50.04], [1.99, 10.03, 50.0], [1.99, 4.2, 50.1], [0.31, 8.47, 49.58], [0.31, 4.97, 48.59], [1.99, 6.93, 48.26], [0.32, 1.23, 48.28], [1.99, 10.71, 47.9], [1.99, 2.67, 47.03], [0.31, 10.01, 46.54], [0.31, 4.19, 46.5], [0.31, 7.79, 46.5], [1.99, 5.39, 45.79], [0.31, 0.4, 45.63], [1.99, 9.62, 44.91], [1.99, 1.6, 44.92], [1.99, 7.4, 44.88], [0.31, 3.12, 44.39], [0.32, 6.72, 43.5], [0.31, 10.39, 43.11], [1.99, 4.58, 43.14], [1.99, 0.92, 42.76], [1.99, 8.93, 41.87], [0.31, 1.59, 41.37], [0.31, 7.41, 41.34], [0.31, 3.81, 41.34], [1.99, 6.21, 40.63], [0.31, 11.19, 40.47], [1.99, 1.98, 39.75], [1.99, 10.0, 39.75], [1.99, 4.2, 39.72], [0.31, 8.48, 39.22], [0.31, 5.0, 38.32], [1.98, 7.04, 38.02], [0.31, 1.11, 37.97], [1.95, 10.71, 37.57], [2.0, 2.68, 36.74], [0.32, 10.06, 35.96], [0.29, 4.18, 36.24], [0.33, 7.79, 36.1], [1.9, 5.35, 35.41], [0.28, 0.55, 35.4], [2.12, 9.65, 34.58], [2.03, 1.63, 34.72], [2.06, 7.39, 34.62], [0.25, 2.97, 33.92], [0.58, 6.8, 32.93], [1.84, 4.48, 32.87]], "largest_force_eV_per_A": 0.041}, "notes_on_the_results": {"warnings": ["Alone, the slab of Ca₃AsN has states deep in its gap, as a face that isn't fully reconstructed does. Its bare levels, the dipole and the work may therefore be far from a real surface's, and so may the line-up where the crystals hardly bond.", "The slab of SrGd₂O₄ carries a field, by which its levels are put 0.17 eV lower at the interface than in its middle. The values are less sure for that.", "In the slab of SrGd₂O₄, the elements' potentials have shifted from the bulk's by amounts that differ by 0.32 eV, and their mean places its edges.", "SrGd₂O₄'s bare levels, and so the dipole, are those of its partly filled plane, and may be far from a real surface's. So may the line-up, where the crystals hardly bond.", "The joined cell has rearranged, moving an atom of Ca in Ca₃AsN by 2.5 Å, and another search could end elsewhere."]}, "run_times": ["structure search with the learned potential PET-MAD and D3 (202 atoms): 469 s on 16 vCPUs (AMD EPYC).", "r²SCAN+rVV10 potentials and edges of a bulk crystal in our DFT code (20 atoms): 7 s on 16 vCPUs (AMD EPYC).", "HSE06 band edges of a bulk crystal in our DFT code (20 atoms): 8 s on 60 vCPUs (AMD EPYC).", "r²SCAN+rVV10 potentials and edges of a bulk crystal in our DFT code (28 atoms): 7 s on 16 vCPUs (AMD EPYC).", "HSE06 band edges of a bulk crystal in our DFT code (28 atoms): 85 s on 60 vCPUs (AMD EPYC).", "r²SCAN+rVV10 relaxation of a slab in our DFT code, 4 runs (112 to 202 atoms): 959 to 6,234 s each on 16 vCPUs (AMD EPYC, Intel Xeon).", "r²SCAN+rVV10 single point of a slab in our DFT code, 3 runs (112 to 202 atoms): 327 to 2,254 s each on 16 vCPUs (AMD EPYC, Intel Xeon).", "r²SCAN+rVV10 relaxation of a slab in our DFT code, 2 runs (90 atoms): 166 to 206 s each on 16 vCPUs (Intel Xeon).", "r²SCAN+rVV10 single point of a slab in our DFT code, 2 runs (90 atoms): 137 to 188 s each on 16 vCPUs (Intel Xeon)."]}